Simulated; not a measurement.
{"material": "Fm-3m NiSi₂(111) on Pmn2₁ AgCd₂GaS₄(100)", "family": "metals on semiconductors and insulators", "design": {"substrate": "AgCd2GaS4", "film": "NiSi2", "fit": 1}, "method": "One abrupt interface between two stoichiometric slabs in vacuum, at 0 K, with the film strained to the substrate. Indices are on the axes of each space group's standard setting. Each crystal was relaxed beforehand in r²SCAN+rVV10 in VASP. The learned potential PET-MAD ranked its faces and endings, and with D3 chose the arrangement, and but for magnetic metals and some other magnets set the film's thinning and inner displacements and each slab's far face, which DFT holds as they are. r²SCAN+rVV10 in our DFT code (PAW, 480 eV, dipole correction) relaxed up to 6 Å on each side of the interface, and the same atoms of each slab alone, for up to three pairs of endings. The values are those of the pair with the highest work of separation less the cost of its two cuts, which is the potential's less what the bare slabs gain in DFT. Band edges are those of the unstrained bulk crystals in HSE06, plus any spin–orbit shift from r²SCAN in VASP, lined up by the atoms' potentials in each slab's middle, and followed to the interface along any field there.", "check_against_measurements": {"summary": "The barriers were compared with published measurements on 249 pairs, whatever face was measured and with a pair's two barriers related by its measured gap, and were 0.45 eV off for electrons and 0.53 for holes (root mean square), with the largest misses on wide gaps. Their differences between two substrates under one metal beat predicting none, though for electrons only narrowly without the gaps of over 5 eV, but those between two metals on one substrate didn't: they were 0.44 eV off against 0.38, though 70% of those measured at 0.2 eV or more had the right sign. The works were compared with those of 62 pairs, mostly from liquid drops on ceramics or glass and then raised by 28% (the median by which the solid metals' calculated surface energies exceed their liquids' measured surface tensions), and were 0.76 J/m² too high on average, most of all on nitrides, SiC and diamond, and their differences were worse than predicting none (1.04 against 0.54 J/m²). The dipole is unchecked. Where two metals' barriers were calculated to differ by 0.65 eV or more, the measured difference was typically a third of that, so a ranking of metals is the calculation's, and may not hold in real contacts. The 25 electron barriers that were calculated at 0.6 eV or less, with 1.5 eV or more for holes, were 0.5 eV too low on average. About a fifth of the library was added after this comparison: most of its magnets, ordered alloys and semimetals, every crystal of over 24 atoms, and those with Pr, Nd or a noble gas. Eleven electron barriers with those metals, seven of them Cr's, were then 0.77 eV off, or 0.43 without Cr on BN, which was 2.2 eV too low. Three more were stopped unfinished.", "properties": {"electron barrier": {"bar": "missed, with an error in a change of substrate of 0.63 eV, against a bar of 0.40 and 1.31 for predicting no change", "least_change_taken_as_resolved": "0.65 eV"}, "hole barrier": {"bar": "missed, with an error in a change of substrate of 0.80 eV, against a bar of 0.40 and 1.71 for predicting no change", "least_change_taken_as_resolved": "0.8 eV"}}, "failed": {"a barrier's change between two metals on one substrate": "an error of 0.44 eV, against a bar of 0.40 and 0.38 for predicting no change", "work of separation": "an error in a change of 1.04 J/m², against a bar of 0.45 and 0.54 for predicting no change"}}, "known_limit": "Against measurements of liquid metals on crystals with a gap, this method's works of separation did worse than predicting no change. They are those of ideal, clean faces, and can be many times the measured ones, above all on diamond, SiC and nitrides.", "warnings": ["Nothing tests how far the two crystals would react in time, or whether this interface could be grown. Other faces, endings or oxygen contents can give very different values."], "substrate": {"formula": "AgCd2GaS4", "space_group": "Pmn2_1", "lattice_lengths_A": [8.135, 6.902, 6.609], "face": "(100)", "cells_in_the_ending": 1, "outer_planes_before_relaxing": "AgGaS₂, Cd₂S₂ at 2.0 Å", "on_the_relaxed_bare_face": "each element's outermost atom lies at a depth of 0.0 Å for S, 0.7 Å for Ag, 0.7 Å for Ga and 2.1 Å for Cd", "hse06_gap_eV": 2.23, "r2scan_rvv10_gap_without_spin_orbit_coupling_eV": 1.56, "spin_orbit_coupling_included": true, "bare_ionisation_energy_eV": 6.6, "bare_electron_affinity_eV": 4.38}, "film": {"formula": "NiSi2", "space_group": "Fm-3m", "lattice_lengths_A": [5.375, 5.375, 5.375], "face": "(111)", "cells_in_the_ending": 1, "outer_planes_before_relaxing": "Si, Ni at 0.8 Å, Si at 1.6 Å", "on_the_relaxed_bare_face": "each element's outermost atom lies at a depth of 0.0 Å for Si and 0.6 Å for Ni", "note": "The lattice lengths are the unstrained crystal's, and the bare levels the strained film's.", "bare_work_function_eV": 4.85}, "fit": "10 cells of NiSi₂(111) on 3 of AgCd₂GaS₄(100), with [1-21] along [010], in 136.9 Å² and 264 atoms; the film is strained by +4.9% and +4.3% in the plane and −2.8% along its normal", "values": {"electron_barrier_eV": 0.31, "hole_barrier_eV": 1.91, "work_of_separation_J_per_m2": 1.0, "shortest_distance_across_A": 2.19, "interface_dipole_eV": 0.16}, "standard_errors": {"work_of_separation_J_per_m2": 0.01, "electron_barrier_eV": 0.12, "hole_barrier_eV": 0.12, "interface_dipole_eV": 0.1}, "definitions": {"electron_barrier_eV": "The substrate's conduction edge less the Fermi level.", "hole_barrier_eV": "The Fermi level less the substrate's valence edge.", "work_of_separation_J_per_m2": "The energy to part the interface into two relaxed slabs, with the film still strained.", "shortest_distance_across_A": "The shortest distance between an atom of the substrate and one of the film.", "interface_dipole_eV": "How far joining raises the film's levels against the substrate's, from where a common vacuum level puts them.", "standard_errors": "Rough allowances for tied endings, a field in a slab, charge in r²SCAN's bands or a semimetal's gap on the k-mesh. They aren't statistical, and leave out the method's own error."}, "search": ["the learned potential PET-MAD, with D3's dispersion, relaxed 32 placings of 2 pairs of endings, and has a work of separation of 1.10 J/m² for this one", "AgCd₂GaS₄ ends, before relaxing and in one cell of its face, in AgGaS₂, Cd₂S₂ at 2.0 Å", "NiSi₂ ends, before relaxing and in one cell of its face, in Si, Ni at 0.8 Å, Si at 1.6 Å"], "other_endings": ["in the same DFT with AgCd₂GaS₄ ending in Cd₂S₂, AgGaS₂ at 2.2 Å, which ranks 0.02 J/m² behind: electron barrier 0.55 eV, hole barrier 1.68 eV, dipole −0.04 eV and work of separation 0.97 J/m², with a bare ionisation energy of 6.57 eV for AgCd₂GaS₄ and Si–S nearest across (its joined cell's furthest atom, of Cd, moved 0.95 Å)", "another pair of endings ties with the first, in this ranking or in the potential's alone, so its values could have come first"], "bonding": "shortest distance across 2.19 Å (Si–S, the film's atom first); contacts within 1.17 times their covalent radii and 0.7 Å of both atoms' shortest: Si–S 3.7 per nm² at 2.19–2.30 Å, Si–Ga 2.2 per nm² at 2.36–2.50 Å, Si–Ag 2.9 per nm² at 2.43–2.80 Å, Ni–S 0.7 per nm² at 2.56 Å, Ni–Ag 1.5 per nm² at 2.64–2.73 Å, Ni–Ga 0.7 per nm² at 2.78 Å", "structure": {"cell_A": [[0.0, 6.902, 0.0], [-19.827, 0.0, 0.0], [0.0, 0.0, 50.4]], "symbols": "S Cd Cd S Ag Ga S S S Cd Cd S Ag Ga S S S Cd Cd S Ag Ga S S S Cd Cd S Ag Ga S S S Cd Cd S Ag Ga S S S Cd Cd S Ag Ga S S S Cd Cd S Ag Ga S S S Cd Cd S Ag Ga S S S Cd Cd S Ag Ga S S S Cd Cd S Ag Ga S S S Cd Cd S Ag Ga S S S Cd Cd S Ag Ga S S S Cd Cd S Ag Ga S S S Cd Cd S Ag Ga S S S Cd Cd S Ag Ga S S S Cd Cd S Ag Ga S S S Cd Cd S Ag Ga S S S Cd Cd S Ag Ga S S Si Ni Si Si Ni Si Si Ni Si Si Ni Si Si Ni Si Si Ni Si Si Ni Si Si Ni Si Si Ni Si Si Ni Si Si Ni Si Si Ni Si Si Ni Si Si Ni Si Si Ni Si Si Ni Si Si Ni Si Si Ni Si Si Ni Si Si Ni Si Si Ni Si Si Ni Si Si Ni Si Si Ni Si Si Ni Si Si Ni Si Si Ni Si Si Ni Si Si Ni Si Si Ni Si Si Ni Si Si Ni Si Si Ni Si Si Ni Si Si Ni Si Si Ni Si Si Ni Si Si Ni Si Si Ni Si Si Ni Si", "substrate_atoms": 144, "positions_from_the_learned_potential_A": [[-10.53, 4.9, 7.64], [-9.68, 2.83, 8.57], [-12.76, 4.5, 8.5], [-7.28, 2.27, 8.2], [-9.98, 5.63, 9.99], [-13.17, 1.25, 10.08], [-7.38, 6.01, 10.09], [-10.88, 1.21, 10.08], [-7.33, 2.26, 12.0], [-13.18, 4.69, 12.1], [-9.87, 2.22, 12.16], [-10.64, 4.65, 12.26], [-13.21, 1.11, 14.16], [-9.9, 5.69, 14.16], [-10.68, 0.93, 14.16], [-7.63, 5.68, 14.16], [-10.65, 4.67, 16.06], [-9.88, 2.24, 16.17], [-13.19, 4.66, 16.22], [-7.35, 2.24, 16.33], [-9.91, 5.79, 18.23], [-13.21, 1.21, 18.23], [-7.37, 5.97, 18.23], [-10.93, 1.23, 18.23], [-7.35, 2.24, 20.12], [-13.19, 4.66, 20.24], [-9.88, 2.24, 20.28], [-10.65, 4.67, 20.4], [-13.21, 1.11, 22.29], [-9.9, 5.69, 22.29], [-10.68, 0.93, 22.29], [-7.63, 5.68, 22.29], [-10.65, 4.67, 24.19], [-9.88, 2.24, 24.31], [-13.19, 4.66, 24.35], [-7.35, 2.24, 24.47], [-9.91, 5.87, 26.3], [-13.19, 1.29, 26.38], [-7.37, 5.89, 26.43], [-10.91, 1.31, 26.42], [-7.29, 2.07, 28.35], [-13.46, 4.8, 28.5], [-9.78, 2.59, 28.28], [-10.92, 4.8, 28.43], [-12.82, 2.11, 30.54], [-10.54, 5.66, 30.51], [-10.45, 1.09, 30.29], [-8.17, 5.15, 30.33], [-3.92, 4.9, 7.64], [-3.07, 2.83, 8.57], [-6.15, 4.5, 8.5], [-0.67, 2.27, 8.2], [-3.38, 5.63, 9.99], [-6.56, 1.25, 10.08], [-0.77, 6.01, 10.09], [-4.27, 1.21, 10.08], [-0.72, 2.26, 12.0], [-6.58, 4.69, 12.1], [-3.26, 2.22, 12.16], [-4.03, 4.65, 12.26], [-6.6, 1.11, 14.16], [-3.29, 5.69, 14.16], [-4.07, 0.93, 14.16], [-1.02, 5.68, 14.16], [-4.04, 4.67, 16.06], [-3.27, 2.24, 16.17], [-6.58, 4.66, 16.22], [-0.74, 2.24, 16.33], [-3.3, 5.79, 18.23], [-6.6, 1.21, 18.23], [-0.76, 5.97, 18.23], [-4.32, 1.23, 18.23], [-0.74, 2.24, 20.12], [-6.58, 4.66, 20.24], [-3.27, 2.24, 20.28], [-4.04, 4.67, 20.4], [-6.6, 1.11, 22.29], [-3.29, 5.69, 22.29], [-4.07, 0.93, 22.29], [-1.02, 5.68, 22.29], [-4.04, 4.67, 24.19], [-3.27, 2.24, 24.31], [-6.58, 4.66, 24.35], [-0.74, 2.24, 24.47], [-3.19, 5.87, 26.21], [-6.62, 1.16, 26.35], [-0.69, 5.99, 26.39], [-4.34, 1.24, 26.36], [-0.7, 2.36, 28.16], [-6.52, 4.49, 28.38], [-3.23, 2.41, 28.25], [-4.03, 4.78, 28.4], [-6.85, 0.45, 30.38], [-3.28, 5.62, 30.38], [-3.52, 1.01, 30.35], [-0.93, 5.49, 30.37], [-17.14, 4.9, 7.64], [-16.29, 2.83, 8.57], [-19.37, 4.5, 8.5], [-13.89, 2.27, 8.2], [-16.59, 5.63, 9.99], [-19.78, 1.25, 10.08], [-13.99, 6.01, 10.09], [-17.49, 1.21, 10.08], [-13.94, 2.26, 12.0], [-19.79, 4.69, 12.1], [-16.48, 2.22, 12.16], [-17.25, 4.65, 12.26], [-19.82, 1.11, 14.16], [-16.51, 5.69, 14.16], [-17.29, 0.93, 14.16], [-14.24, 5.68, 14.16], [-17.26, 4.67, 16.06], [-16.49, 2.24, 16.17], [-19.8, 4.66, 16.22], [-13.96, 2.24, 16.33], [-16.51, 5.79, 18.23], [-19.82, 1.21, 18.23], [-13.98, 5.97, 18.23], [-17.54, 1.23, 18.23], [-13.96, 2.24, 20.12], [-19.8, 4.66, 20.24], [-16.49, 2.24, 20.28], [-17.26, 4.67, 20.4], [-19.82, 1.11, 22.29], [-16.51, 5.69, 22.29], [-17.29, 0.93, 22.29], [-14.24, 5.68, 22.29], [-17.26, 4.67, 24.19], [-16.49, 2.24, 24.31], [-19.8, 4.66, 24.35], [-13.96, 2.24, 24.47], [-16.44, 5.97, 26.14], [-19.77, 1.23, 26.34], [-13.93, 6.04, 26.35], [-17.51, 1.32, 26.41], [-13.98, 2.31, 28.3], [-19.52, 4.69, 28.3], [-16.5, 2.24, 28.56], [-17.03, 4.71, 28.39], [-0.5, 1.59, 30.57], [-16.46, 5.7, 30.34], [-17.72, 0.78, 30.24], [-14.21, 6.2, 30.51], [-8.28, 0.29, 42.76], [-8.28, 2.59, 42.05], [-10.26, 1.44, 41.41], [-8.28, 2.6, 39.78], [-10.26, 1.45, 39.06], [-8.28, 0.29, 38.38], [-10.28, 1.45, 36.76], [-8.28, 0.3, 36.07], [-8.29, 2.61, 35.44], [-8.22, 0.35, 33.74], [-8.3, 2.64, 33.19], [-10.22, 1.46, 32.46], [-12.25, 0.29, 42.76], [-12.25, 2.59, 42.05], [-14.23, 1.44, 41.41], [-12.25, 2.6, 39.78], [-14.23, 1.45, 39.06], [-12.25, 0.29, 38.38], [-14.23, 1.45, 36.75], [-12.26, 0.28, 36.03], [-12.25, 2.59, 35.36], [-12.24, 0.25, 33.69], [-12.26, 2.58, 33.08], [-14.29, 1.5, 32.43], [-10.26, 3.75, 42.76], [-10.26, 6.04, 42.05], [-12.25, 4.89, 41.41], [-10.26, 6.05, 39.78], [-12.25, 4.9, 39.06], [-10.26, 3.74, 38.38], [-12.25, 4.9, 36.75], [-10.28, 3.74, 36.08], [-10.26, 6.05, 35.41], [-10.29, 3.77, 33.74], [-10.19, 6.05, 33.14], [-12.11, 4.82, 32.31], [-16.21, 0.29, 42.76], [-16.21, 2.59, 42.05], [-18.19, 1.44, 41.41], [-16.21, 2.6, 39.78], [-18.2, 1.45, 39.06], [-16.21, 0.29, 38.38], [-18.18, 1.42, 36.76], [-16.18, 0.25, 36.05], [-16.22, 2.58, 35.42], [-16.23, 0.18, 33.72], [-16.26, 2.49, 33.17], [-18.17, 1.33, 32.37], [-14.23, 3.75, 42.76], [-14.23, 6.04, 42.05], [-16.21, 4.89, 41.41], [-14.23, 6.05, 39.78], [-16.21, 4.9, 39.06], [-14.23, 3.74, 38.38], [-16.23, 4.87, 36.76], [-14.24, 3.76, 36.06], [-14.22, 6.02, 35.29], [-14.28, 3.7, 33.73], [-14.19, 5.98, 32.95], [-16.35, 4.76, 32.5], [-0.35, 0.29, 42.76], [-0.35, 2.59, 42.05], [-2.33, 1.44, 41.41], [-0.35, 2.6, 39.78], [-2.33, 1.45, 39.06], [-0.35, 0.29, 38.38], [-2.33, 1.45, 36.77], [-0.34, 0.3, 36.1], [-0.37, 2.57, 35.3], [-0.37, 0.27, 33.75], [-0.38, 2.55, 32.99], [-2.47, 1.42, 32.33], [-18.2, 3.75, 42.76], [-18.2, 6.04, 42.05], [-0.35, 4.89, 41.41], [-18.2, 6.05, 39.78], [-0.35, 4.9, 39.06], [-18.19, 3.74, 38.38], [-0.35, 4.89, 36.77], [-18.22, 3.71, 36.07], [-18.21, 6.03, 35.46], [-18.24, 3.67, 33.73], [-18.28, 5.97, 33.23], [-0.42, 4.9, 32.43], [-4.32, 0.29, 42.76], [-4.32, 2.59, 42.05], [-6.3, 1.44, 41.41], [-4.32, 2.6, 39.78], [-6.3, 1.45, 39.06], [-4.31, 0.29, 38.38], [-6.3, 1.47, 36.77], [-4.32, 0.3, 36.09], [-4.31, 2.6, 35.44], [-4.34, 0.37, 33.77], [-4.34, 2.68, 33.19], [-6.29, 1.56, 32.45], [-2.33, 3.75, 42.76], [-2.33, 6.04, 42.05], [-4.32, 4.89, 41.41], [-2.33, 6.05, 39.78], [-4.32, 4.9, 39.06], [-2.33, 3.74, 38.38], [-4.31, 4.9, 36.77], [-2.32, 3.74, 36.06], [-2.33, 6.05, 35.5], [-2.36, 3.8, 33.71], [-2.36, 6.12, 33.28], [-4.29, 4.94, 32.44], [-6.3, 3.75, 42.76], [-6.3, 6.04, 42.05], [-8.28, 4.89, 41.41], [-6.3, 6.05, 39.78], [-8.28, 4.9, 39.06], [-6.3, 3.74, 38.38], [-8.29, 4.91, 36.77], [-6.3, 3.78, 36.07], [-6.3, 6.07, 35.4], [-6.29, 3.8, 33.74], [-6.26, 6.13, 33.11], [-8.21, 4.9, 32.5]], "relaxed_positions_A": [[-10.53, 4.9, 7.64], [-9.68, 2.83, 8.57], [-12.76, 4.5, 8.5], [-7.28, 2.27, 8.2], [-9.98, 5.63, 9.99], [-13.17, 1.25, 10.08], [-7.38, 6.01, 10.09], [-10.88, 1.21, 10.08], [-7.33, 2.26, 12.0], [-13.18, 4.69, 12.1], [-9.87, 2.22, 12.16], [-10.64, 4.65, 12.26], [-13.21, 1.11, 14.16], [-9.9, 5.69, 14.16], [-10.68, 0.93, 14.16], [-7.63, 5.68, 14.16], [-10.65, 4.67, 16.06], [-9.88, 2.24, 16.17], [-13.19, 4.66, 16.22], [-7.35, 2.24, 16.33], [-9.91, 5.79, 18.23], [-13.21, 1.21, 18.23], [-7.37, 5.97, 18.23], [-10.93, 1.23, 18.23], [-7.35, 2.24, 20.12], [-13.19, 4.66, 20.24], [-9.88, 2.24, 20.28], [-10.65, 4.67, 20.4], [-13.21, 1.11, 22.29], [-9.9, 5.69, 22.29], [-10.68, 0.93, 22.29], [-7.63, 5.68, 22.29], [-10.65, 4.67, 24.19], [-9.88, 2.24, 24.31], [-13.19, 4.66, 24.35], [-7.35, 2.24, 24.47], [-9.88, 5.9, 26.28], [-13.19, 1.29, 26.38], [-7.35, 5.91, 26.42], [-10.91, 1.31, 26.4], [-7.3, 2.11, 28.32], [-13.42, 4.83, 28.46], [-9.81, 2.55, 28.32], [-10.89, 4.8, 28.35], [-12.93, 1.99, 30.52], [-10.59, 5.62, 30.48], [-10.53, 1.07, 30.31], [-8.19, 5.2, 30.37], [-3.92, 4.9, 7.64], [-3.07, 2.83, 8.57], [-6.15, 4.5, 8.5], [-0.67, 2.27, 8.2], [-3.38, 5.63, 9.99], [-6.56, 1.25, 10.08], [-0.77, 6.01, 10.09], [-4.27, 1.21, 10.08], [-0.72, 2.26, 12.0], [-6.58, 4.69, 12.1], [-3.26, 2.22, 12.16], [-4.03, 4.65, 12.26], [-6.6, 1.11, 14.16], [-3.29, 5.69, 14.16], [-4.07, 0.93, 14.16], [-1.02, 5.68, 14.16], [-4.04, 4.67, 16.06], [-3.27, 2.24, 16.17], [-6.58, 4.66, 16.22], [-0.74, 2.24, 16.33], [-3.3, 5.79, 18.23], [-6.6, 1.21, 18.23], [-0.76, 5.97, 18.23], [-4.32, 1.23, 18.23], [-0.74, 2.24, 20.12], [-6.58, 4.66, 20.24], [-3.27, 2.24, 20.28], [-4.04, 4.67, 20.4], [-6.6, 1.11, 22.29], [-3.29, 5.69, 22.29], [-4.07, 0.93, 22.29], [-1.02, 5.68, 22.29], [-4.04, 4.67, 24.19], [-3.27, 2.24, 24.31], [-6.58, 4.66, 24.35], [-0.74, 2.24, 24.47], [-3.19, 5.87, 26.25], [-6.61, 1.17, 26.35], [-0.69, 5.99, 26.38], [-4.33, 1.24, 26.35], [-0.71, 2.35, 28.18], [-6.53, 4.55, 28.45], [-3.24, 2.4, 28.28], [-4.04, 4.78, 28.39], [-6.9, 0.57, 30.37], [-3.3, 5.62, 30.4], [-3.59, 1.02, 30.37], [-0.92, 5.55, 30.4], [-17.14, 4.9, 7.64], [-16.29, 2.83, 8.57], [-19.37, 4.5, 8.5], [-13.89, 2.27, 8.2], [-16.59, 5.63, 9.99], [-19.78, 1.25, 10.08], [-13.99, 6.01, 10.09], [-17.49, 1.21, 10.08], [-13.94, 2.26, 12.0], [-19.79, 4.69, 12.1], [-16.48, 2.22, 12.16], [-17.25, 4.65, 12.26], [-19.82, 1.11, 14.16], [-16.51, 5.69, 14.16], [-17.29, 0.93, 14.16], [-14.24, 5.68, 14.16], [-17.26, 4.67, 16.06], [-16.49, 2.24, 16.17], [-19.8, 4.66, 16.22], [-13.96, 2.24, 16.33], [-16.51, 5.79, 18.23], [-19.82, 1.21, 18.23], [-13.98, 5.97, 18.23], [-17.54, 1.23, 18.23], [-13.96, 2.24, 20.12], [-19.8, 4.66, 20.24], [-16.49, 2.24, 20.28], [-17.26, 4.67, 20.4], [-19.82, 1.11, 22.29], [-16.51, 5.69, 22.29], [-17.29, 0.93, 22.29], [-14.24, 5.68, 22.29], [-17.26, 4.67, 24.19], [-16.49, 2.24, 24.31], [-19.8, 4.66, 24.35], [-13.96, 2.24, 24.47], [-16.48, 5.94, 26.21], [-19.77, 1.24, 26.35], [-13.96, 6.06, 26.32], [-17.51, 1.32, 26.41], [-14.0, 2.36, 28.24], [-19.56, 4.69, 28.33], [-16.5, 2.24, 28.57], [-17.07, 4.7, 28.39], [-0.5, 1.55, 30.61], [-16.43, 5.7, 30.33], [-17.7, 0.79, 30.25], [-14.18, 6.25, 30.42], [-8.29, 0.15, 42.8], [-8.29, 2.44, 42.09], [-10.27, 1.29, 41.45], [-8.29, 2.45, 39.82], [-10.27, 1.3, 39.1], [-8.29, 0.14, 38.42], [-10.28, 1.4, 36.78], [-8.28, 0.24, 36.11], [-8.3, 2.54, 35.44], [-8.24, 0.36, 33.75], [-8.29, 2.65, 33.2], [-10.23, 1.45, 32.48], [-12.26, 0.15, 42.8], [-12.26, 2.44, 42.09], [-14.24, 1.29, 41.45], [-12.26, 2.45, 39.82], [-14.24, 1.3, 39.1], [-12.25, 0.14, 38.42], [-14.24, 1.41, 36.77], [-12.27, 0.24, 36.05], [-12.26, 2.54, 35.37], [-12.23, 0.28, 33.69], [-12.26, 2.6, 33.1], [-14.28, 1.51, 32.51], [-10.27, 3.6, 42.8], [-10.27, 5.89, 42.09], [-12.26, 4.74, 41.45], [-10.27, 5.9, 39.82], [-12.26, 4.75, 39.1], [-10.27, 3.6, 38.42], [-12.27, 4.86, 36.79], [-10.29, 3.7, 36.1], [-10.27, 5.98, 35.45], [-10.28, 3.78, 33.74], [-10.18, 6.07, 33.2], [-12.11, 4.84, 32.33], [-16.22, 0.15, 42.8], [-16.22, 2.44, 42.09], [-18.2, 1.29, 41.45], [-16.22, 2.45, 39.82], [-18.2, 1.3, 39.1], [-16.22, 0.14, 38.42], [-18.19, 1.37, 36.78], [-16.19, 0.21, 36.07], [-16.22, 2.52, 35.43], [-16.23, 0.23, 33.71], [-16.25, 2.54, 33.18], [-18.17, 1.37, 32.39], [-14.24, 3.6, 42.8], [-14.24, 5.89, 42.09], [-16.22, 4.74, 41.45], [-14.24, 5.9, 39.82], [-16.22, 4.75, 39.1], [-14.24, 3.6, 38.42], [-16.24, 4.83, 36.79], [-14.25, 3.72, 36.09], [-14.22, 5.97, 35.31], [-14.27, 3.77, 33.73], [-14.18, 6.01, 32.97], [-16.33, 4.8, 32.5], [-0.36, 0.15, 42.8], [-0.36, 2.44, 42.09], [-2.34, 1.29, 41.45], [-0.36, 2.45, 39.82], [-2.34, 1.3, 39.1], [-0.36, 0.14, 38.42], [-2.34, 1.4, 36.79], [-0.36, 0.23, 36.12], [-0.38, 2.5, 35.33], [-0.36, 0.3, 33.75], [-0.38, 2.58, 33.04], [-2.48, 1.45, 32.34], [-18.2, 3.6, 42.8], [-18.2, 5.89, 42.09], [-0.36, 4.74, 41.45], [-18.2, 5.9, 39.82], [-0.36, 4.75, 39.1], [-18.2, 3.6, 38.42], [-0.36, 4.84, 36.79], [-18.22, 3.66, 36.08], [-18.22, 5.97, 35.46], [-18.24, 3.71, 33.7], [-18.26, 6.02, 33.24], [-0.41, 4.92, 32.46], [-4.33, 0.15, 42.8], [-4.32, 2.44, 42.09], [-6.31, 1.29, 41.45], [-4.32, 2.45, 39.82], [-6.31, 1.3, 39.1], [-4.32, 0.14, 38.42], [-6.3, 1.41, 36.79], [-4.33, 0.24, 36.12], [-4.31, 2.53, 35.45], [-4.31, 0.38, 33.77], [-4.33, 2.69, 33.21], [-6.3, 1.55, 32.51], [-2.34, 3.6, 42.8], [-2.34, 5.89, 42.09], [-4.32, 4.74, 41.45], [-2.34, 5.9, 39.82], [-4.32, 4.75, 39.1], [-2.34, 3.6, 38.42], [-4.31, 4.85, 36.79], [-2.32, 3.68, 36.09], [-2.34, 5.97, 35.48], [-2.36, 3.82, 33.71], [-2.34, 6.13, 33.27], [-4.29, 4.94, 32.47], [-6.31, 3.6, 42.8], [-6.31, 5.89, 42.09], [-8.29, 4.74, 41.45], [-6.31, 5.9, 39.82], [-8.29, 4.75, 39.1], [-6.31, 3.6, 38.42], [-8.29, 4.85, 36.79], [-6.31, 3.71, 36.09], [-6.3, 6.0, 35.42], [-6.29, 3.82, 33.72], [-6.25, 6.15, 33.15], [-8.21, 4.93, 32.54]], "largest_force_eV_per_A": 0.029}, "run_times": ["structure search with the learned potential PET-MAD and D3 (264 atoms): 485 s on 16 vCPUs (Intel Xeon).", "r²SCAN+rVV10 potentials and edges of a bulk crystal in our DFT code (16 atoms): 10 s on 16 vCPUs (AMD EPYC).", "HSE06 band edges of a bulk crystal in our DFT code (16 atoms): 14 s on 16 vCPUs (AMD EPYC).", "r²SCAN+rVV10 relaxation of a slab in our DFT code, 5 runs (120 to 264 atoms): 135 to 1,212 s each on 16 vCPUs (AMD EPYC, Intel Xeon).", "r²SCAN+rVV10 single point of a slab in our DFT code, 2 runs (264 atoms): 462 to 795 s each on 60 vCPUs (AMD EPYC, Intel Xeon).", "r²SCAN+rVV10 single point of a slab in our DFT code, 3 runs (120 to 144 atoms): 228 to 338 s each on 16 vCPUs (AMD EPYC, Intel Xeon)."]}